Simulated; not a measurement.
{"formula": "BaPd2S3", "space_group": "P4_12_12", "property": "orbital make-up of the electronic states", "method": {"name": "r²SCAN, with Löwdin's projections of the states", "program": "our DFT code", "known_error": "In our tests on 61 crystals, our DFT code and VASP agreed within 0.05 eV on a centre and 1 point on a share nine times in ten, but another choice of orbitals often changes a share by 10 to 60% of itself, and typically moves a centre by 0.1 eV, or by 0.3 for an early metal's d and 0.7 for a metal's p."}, "notes": ["Our DFT code projects the states on free atoms' orbitals, made orthogonal by Löwdin's method, and our own script averages over energy, so counts and shares are approximate.", "A shell's centre is the mean energy of the middle 80% of its filled states, over all its element's atoms, and its marks are the means around their 10% and 90% points. Its count includes its share of the bonds, so a formally empty shell has one too.", "Energies are from the valence-band top, and states are counted down to −12 eV, or −17 for Ba 5p and S 3p. A shell may have gaps between its marks, so its centre is a mean and needn't be a level. Weight in a distant band can pull a mark far out, and the centre too.", "The shares of the highest filled and the lowest empty state are means over any states that are degenerate with them. Those within 0.3 eV can differ, since a flatter band nearby can outweigh that state.", "The rest of the states lies in shells that aren't named, such as most elements' outer s, or in no orbital, as between the atoms. Most metals' empty p shells aren't projected on, so their neighbours' counts and shares take in part of that weight.", "The empty d shell of Ba is projected on for the shares, and not for the counts.", "The d shell of Ba is wide enough to take in part of the neighbours' states, so its weight in the filled states can be too high.", "These states are calculated without spin–orbit coupling, which would split Ba 5p."], "structure": {"cell": {"a": 6.755, "c": 12.56}, "sites": [["Ba", "4a", 0.1928, 0.1928, 0], ["Pd", "8b", 0.0024, 0.2507, 0.3747], ["S", "4a", 0.7485, 0.7485, 0], ["S", "8b", 0.1826, 0.2527, 0.7499]], "relaxed_in": "r²SCAN", "starting_structure": "a guess, made by putting other elements into another crystal's structure, and relaxing or resizing it with learned potentials"}, "values": {"filled_shells": {"Ba 5p": {"electrons_per_atom": 6.0, "centre_eV": -12.91, "lower_mark_eV": -13.4, "upper_mark_eV": -12.1}, "Pd 4d": {"electrons_per_atom": 8.9, "centre_eV": -2.69, "lower_mark_eV": -5.1, "upper_mark_eV": -1.0}, "S 3p": {"electrons_per_atom": 4.8, "centre_eV": -2.85, "lower_mark_eV": -5.5, "upper_mark_eV": -0.7}}, "shares_within_0.3_eV_of_the_valence_band_top_percent": {"S 3p": 57, "Pd 4d": 35, "Ba 5d": 5, "the rest": 3}, "shares_within_0.3_eV_of_the_conduction_band_bottom_percent": {"Pd 4d": 42, "S 3p": 33, "Ba 5d": 8, "the rest": 17}, "shares_of_the_highest_filled_state_percent": {"S 3p": 63, "Pd 4d": 34, "Ba 5d": 1, "the rest": 2}, "shares_of_the_lowest_empty_state_percent": {"Pd 4d": 44, "S 3p": 28, "Ba 5d": 10, "the rest": 18}}, "ground_state": {"method": "r²SCAN", "program": "our DFT code", "energy_above_hull_meV_per_atom": 18, "magnetic_order": "none"}, "notes_on_the_results": {"notes": ["The highest energy at which Ba 5p holds most of the states is −12.83 eV, and the next band begins 0.20 eV above that.", "The remaining notes are on the crystal's structure and ground state.", "At its size, the gap in r²SCAN is typically 20 to 40% too narrow, by our tests, and can be under half the real one."]}, "run_times": {"this_property": ["Our DFT code, r²SCAN single point with density of states, 2 runs (24 atoms, 75 k-points, 320-point k-mesh for the density of states): 75 s to 1.9 min each on 16 vCPUs (AMD EPYC).", "Of these, the runs added for the analysis of the shells (methods run: r²SCAN) used 20 vCPU-minutes.", "Of these, the runs added for the analysis of the band edges (methods run: r²SCAN) used 30 vCPU-minutes.", "A calculation may also rest on runs that weren't added for it."]}}